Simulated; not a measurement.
{"material": "R-3m GeSb₂Te₄(0001) on Pnnm CaBr₂(100)", "family": "junctions of semiconductors and insulators", "design": {"substrate": "CaBr2", "film": "GeSb2Te4", "fit": 1}, "method": "One abrupt interface between two stoichiometric slabs in vacuum, at 0 K, with the film strained to the substrate. Indices are on the axes of each space group's standard setting. Each crystal was relaxed beforehand in r²SCAN+rVV10 in VASP. The learned potential PET-MAD ranked its faces and endings, and with D3 chose the arrangement, and but for magnetic metals and some other magnets set the film's thinning and inner displacements and each slab's far face, which DFT holds as they are. r²SCAN+rVV10 in our DFT code (PAW, 480 eV, dipole correction) relaxed up to 6 Å on each side of the interface, and the same atoms of each slab alone, for up to three pairs of endings. The values are those of the pair with the highest work of separation less the cost of its two cuts, which is the potential's less what the bare slabs gain in DFT. Band edges are those of the unstrained bulk crystals in HSE06, plus any spin–orbit shift, lined up by the atoms' potentials in each slab's middle, and followed to the interface along any field there. The spin–orbit shifts of GeSb₂Te₄ are HSE06's own, on that build. They're how far the whole zone's edges move, against the mean potential, when the coupling is turned on. The spin–orbit shifts of CaBr₂ are from r²SCAN in VASP.", "check_against_measurements": {"summary": "The valence offsets were compared with published measurements on 103 pairs, whatever face was measured, and the conduction offsets on 40, many of them derived from measured gaps. They were 0.91 and 0.93 eV off (root mean square). Half of the valence offsets were within 0.38 eV, but 19 missed by over 1 eV, and the worst by 3.9 eV. Sorted afterwards, those with a face that is said to be made neutral by a partly filled plane, or with a warning of a field, did no better than predicting no change, and those with a gap of over 6 eV were about 1.2 eV off. The work and the dipole are unchecked. About a fifth of the library was added after this comparison: most of its magnets, ordered alloys and semimetals, every crystal of over 24 atoms, and those with Pr, Nd or a noble gas.", "properties": {"valence offset": {"bar": "missed, with a mean error in a change of 0.92 eV, against a bar of 0.35 and 1.76 for predicting no change", "least_change_taken_as_resolved": "0.95 eV"}, "conduction offset": {"bar": "missed, with a mean error in a change of 0.70 eV, against a bar of 0.35 and 1.42 for predicting no change", "least_change_taken_as_resolved": "0.95 eV"}}}, "known_limit": "Our DFT code often warns that a k-mesh, which is shifted off Γ, lacks the crystal's symmetry. For 107 bulk crystals with that warning, the HSE06 gaps were within 0.1 eV of VASP's. Its effect on the slabs is untested.", "warnings": ["GeSb₂Te₄ is a small ordered cell, which stands for a crystal whose mixed atoms are usually disordered. Its gap and band edges may differ from a random one's by a few tenths of an eV.", "Nothing tests how far the two crystals would react in time, or whether this interface could be grown. Other faces, endings or oxygen contents can give very different values."], "caution": "Some of these results are doubtful; see the notes after them.", "substrate": {"formula": "CaBr2", "space_group": "Pnnm", "lattice_lengths_A": [6.596, 6.896, 4.333], "face": "(100)", "cells_in_the_ending": 1, "outer_planes_before_relaxing": "Br, Ca at 1.5 Å, Br at 3.0 Å", "on_the_relaxed_bare_face": "each element's outermost atom lies at a depth of 0.0 Å for Br and 1.7 Å for Ca", "hse06_gap_eV": 5.89, "r2scan_rvv10_gap_without_spin_orbit_coupling_eV": 5.06, "spin_orbit_coupling_included": true, "bare_ionisation_energy_eV": 8.55, "bare_electron_affinity_eV": 2.66}, "film": {"formula": "GeSb2Te4", "space_group": "R-3m", "lattice_lengths_A": [4.26, 4.26, 41.25], "face": "(0001)", "cells_in_the_ending": 1, "outer_planes_before_relaxing": "Te, Sb at 1.7 Å", "on_the_relaxed_bare_face": "each element's outermost atom lies at a depth of 0.0 Å for Te, 1.7 Å for Sb and 5.5 Å for Ge", "note": "The lattice lengths are the unstrained crystal's, and the bare levels the strained film's.", "hse06_gap_eV": 0.12, "r2scan_rvv10_gap_without_spin_orbit_coupling_eV": 0.31, "spin_orbit_coupling_included": true, "bare_ionisation_energy_eV": 4.45, "bare_electron_affinity_eV": 4.33}, "fit": "10 cells of GeSb₂Te₄(0001) on 5 of CaBr₂(100), with [4-510] along [012], in 149.4 Å² and 230 atoms; the film is strained by −0.7% and −4.3% in the plane and +2.7% along its normal", "values": {"valence_offset_eV": 3.95, "conduction_offset_eV": -1.81, "work_of_separation_J_per_m2": 0.12, "shortest_distance_across_A": 3.74, "interface_dipole_eV": -0.14, "alignment": "straddling (type I), with the lower conduction edge in GeSb₂Te₄ and the higher valence edge in GeSb₂Te₄"}, "standard_errors": {}, "definitions": {"valence_offset_eV": "The film's valence edge less the substrate's.", "conduction_offset_eV": "The film's conduction edge less the substrate's.", "work_of_separation_J_per_m2": "The energy to part the interface into two relaxed slabs, with the film still strained.", "shortest_distance_across_A": "The shortest distance between an atom of the substrate and one of the film.", "interface_dipole_eV": "How far joining raises the film's levels against the substrate's, from where a common vacuum level puts them."}, "search": ["the learned potential PET-MAD, with D3's dispersion, relaxed 32 placings, and has a work of separation of 0.13 J/m² for this one", "CaBr₂ ends, before relaxing and in one cell of its face, in Br, Ca at 1.5 Å, Br at 3.0 Å", "GeSb₂Te₄ ends, before relaxing and in one cell of its face, in Te, Sb at 1.7 Å"], "other_endings": [], "bonding": "shortest distance across 3.74 Å (Te–Br, the film's atom first); contacts within 1.17 times their covalent radii and 0.7 Å of both atoms' shortest: none", "structure": {"cell_A": [[-8.666, 6.896, 0.0], [-4.333, -13.793, 0.0], [0.0, 0.0, 61.44]], "symbols": "Br Ca Br Br Ca Br Br Ca Br Br Ca Br Br Ca Br Br Ca Br Br Ca Br Br Ca Br Br Ca Br Br Ca Br Br Ca Br Br Ca Br Br Ca Br Br Ca Br Br Ca Br Br Ca Br Br Ca Br Br Ca Br Br Ca Br Br Ca Br Br Ca Br Br Ca Br Br Ca Br Br Ca Br Br Ca Br Br Ca Br Br Ca Br Br Ca Br Br Ca Br Br Ca Br Te Sb Te Ge Te Sb Te Te Sb Te Ge Te Sb Te Te Sb Te Ge Te Sb Te Te Sb Te Ge Te Sb Te Te Sb Te Ge Te Sb Te Te Sb Te Ge Te Sb Te Te Sb Te Ge Te Sb Te Te Sb Te Ge Te Sb Te Te Sb Te Ge Te Sb Te Te Sb Te Ge Te Sb Te Te Sb Te Ge Te Sb Te Te Sb Te Ge Te Sb Te Te Sb Te Ge Te Sb Te Te Sb Te Ge Te Sb Te Te Sb Te Ge Te Sb Te Te Sb Te Ge Te Sb Te Te Sb Te Ge Te Sb Te Te Sb Te Ge Te Sb Te Te Sb Te Ge Te Sb Te Te Sb Te Ge Te Sb Te", "substrate_atoms": 90, "positions_from_the_learned_potential_A": [[-8.67, -4.0, 6.56], [-6.5, -3.52, 8.27], [-8.67, -2.43, 9.91], [-6.5, -5.95, 9.83], [-8.67, -6.93, 11.5], [-6.5, -1.2, 12.99], [-8.67, -4.65, 13.32], [-6.5, -3.45, 14.81], [-8.67, -2.25, 16.29], [-6.5, -5.7, 16.62], [-8.67, -6.9, 18.1], [-6.5, -1.2, 19.59], [-8.67, -4.65, 19.92], [-6.5, -3.48, 21.36], [-8.67, -2.53, 23.08], [-6.46, -5.84, 23.05], [-8.65, -6.93, 24.61], [-6.5, -0.83, 26.31], [-8.67, 2.9, 6.56], [-6.5, 3.38, 8.27], [-8.67, 4.47, 9.91], [-6.5, 0.95, 9.83], [-8.67, -0.03, 11.5], [-10.83, -8.1, 12.99], [-8.67, 2.25, 13.32], [-6.5, 3.45, 14.81], [-8.67, 4.65, 16.29], [-6.5, 1.2, 16.62], [-8.67, 0.0, 18.1], [-10.83, -8.1, 19.59], [-8.67, 2.25, 19.92], [-6.49, 3.43, 21.38], [-8.65, 4.42, 23.04], [-6.5, 1.08, 23.1], [-8.66, -0.15, 24.62], [-10.83, -7.15, 26.38], [-4.33, -4.0, 6.56], [-2.17, -3.52, 8.27], [-4.33, -2.43, 9.91], [-2.17, -5.95, 9.83], [-4.33, -6.93, 11.5], [-2.17, -1.2, 12.99], [-4.33, -4.65, 13.32], [-2.17, -3.45, 14.81], [-4.33, -2.25, 16.29], [-2.17, -5.7, 16.62], [-4.33, -6.9, 18.1], [-2.17, -1.2, 19.59], [-4.33, -4.65, 19.92], [-2.16, -3.47, 21.37], [-4.34, -2.49, 23.02], [-2.16, -5.82, 23.09], [-4.32, -7.01, 24.65], [-2.14, -0.97, 26.15], [-4.33, 2.9, 6.56], [-6.5, -10.41, 8.27], [-8.67, -9.32, 9.91], [-2.17, 0.95, 9.83], [-4.33, -0.03, 11.5], [-6.5, -8.1, 12.99], [-4.33, 2.25, 13.32], [-6.5, -10.34, 14.81], [-8.67, -9.14, 16.29], [-2.17, 1.2, 16.62], [-4.33, 0.0, 18.1], [-6.5, -8.1, 19.59], [-4.33, 2.25, 19.92], [-6.5, -10.35, 21.38], [-8.67, -9.35, 23.08], [-2.2, 1.11, 23.1], [-4.34, -0.16, 24.62], [-6.5, -7.55, 26.35], [-4.33, -10.89, 6.56], [-10.83, -3.52, 8.27], [-4.33, -9.32, 9.91], [-10.83, -5.95, 9.83], [-8.67, 6.87, 11.5], [-10.83, -1.2, 12.99], [-4.33, -11.54, 13.32], [-10.83, -3.45, 14.81], [-4.33, -9.14, 16.29], [-10.83, -5.7, 16.62], [0.0, 0.0, 18.1], [-10.83, -1.2, 19.59], [-4.33, -11.54, 19.92], [-10.84, -3.47, 21.37], [-4.32, -9.4, 23.09], [-10.82, -5.9, 22.94], [-8.65, 6.82, 24.57], [-10.81, -0.69, 26.36], [-9.36, -4.14, 54.88], [-11.7, -4.61, 53.14], [-10.14, -6.44, 51.08], [-9.46, -4.14, 49.38], [-11.79, -4.6, 47.65], [-11.07, -2.3, 45.59], [-9.51, -4.14, 43.85], [-11.74, -4.6, 40.79], [-10.17, -6.44, 39.05], [-9.46, -4.14, 36.99], [-11.78, -4.6, 35.26], [-11.1, -2.29, 33.58], [-9.53, -4.13, 31.49], [-11.89, -4.59, 29.75], [-4.59, -9.66, 54.88], [-6.93, -10.12, 53.14], [-5.38, -11.96, 51.08], [-4.7, -9.65, 49.38], [-7.02, -10.11, 47.65], [-6.31, -7.82, 45.59], [-4.74, -9.65, 43.85], [-6.97, -10.12, 40.79], [-5.4, -11.96, 39.05], [-4.69, -9.66, 36.99], [-7.01, -10.11, 35.26], [-6.33, -7.8, 33.58], [-4.77, -9.65, 31.49], [-7.12, -10.11, 29.76], [-10.22, -0.01, 54.88], [-3.9, -7.37, 53.14], [-11.01, -2.3, 51.08], [-10.33, -0.0, 49.38], [-3.99, -7.36, 47.65], [-3.27, -5.06, 45.59], [-10.37, 0.0, 43.85], [-3.94, -7.36, 40.79], [-11.03, -2.3, 39.05], [-10.32, -0.0, 36.99], [-3.98, -7.36, 35.26], [-3.3, -5.05, 33.57], [-10.41, 0.01, 31.5], [-4.09, -7.34, 29.77], [-7.19, 2.75, 54.88], [-9.53, 2.29, 53.14], [-7.98, 0.46, 51.08], [-7.3, 2.76, 49.38], [-9.62, 2.3, 47.65], [-8.91, 4.6, 45.59], [-7.34, 2.76, 43.85], [-9.57, 2.3, 40.79], [-8.0, 0.46, 39.05], [-7.29, 2.76, 36.99], [-9.61, 2.3, 35.26], [-8.93, 4.6, 33.58], [-7.37, 2.77, 31.51], [-9.72, 2.31, 29.76], [-8.49, -8.28, 54.88], [-6.5, 5.05, 53.14], [-4.94, 3.21, 51.08], [-8.6, -8.28, 49.38], [-6.59, 5.06, 47.65], [-10.21, -6.44, 45.59], [-8.64, -8.27, 43.85], [-6.54, 5.06, 40.79], [-4.97, 3.22, 39.05], [-8.59, -8.28, 36.99], [-6.58, 5.06, 35.26], [-10.22, -6.43, 33.58], [-8.67, -8.26, 31.51], [-6.69, 5.04, 29.79], [-5.46, -5.52, 54.88], [-7.8, -5.99, 53.14], [-6.24, -7.82, 51.08], [-5.56, -5.52, 49.38], [-7.89, -5.98, 47.65], [-7.17, -3.68, 45.59], [-5.61, -5.51, 43.85], [-7.84, -5.98, 40.79], [-6.27, -7.82, 39.05], [-5.56, -5.52, 36.99], [-7.88, -5.98, 35.26], [-7.2, -3.66, 33.57], [-5.64, -5.5, 31.49], [-7.99, -5.96, 29.75], [-2.42, -2.77, 54.88], [-4.77, -3.23, 53.14], [-3.21, -5.06, 51.08], [-2.53, -2.76, 49.38], [-4.86, -3.22, 47.65], [-4.14, -0.92, 45.59], [-2.58, -2.76, 43.85], [-4.81, -3.22, 40.79], [-3.23, -5.06, 39.05], [-2.52, -2.76, 36.99], [-4.84, -3.22, 35.26], [-4.16, -0.92, 33.58], [-2.61, -2.75, 31.51], [-4.94, -3.2, 29.74], [-12.39, -6.9, 54.88], [-1.73, -0.47, 53.14], [-8.84, 4.59, 51.08], [-12.5, -6.9, 49.38], [-1.83, -0.46, 47.65], [-5.44, -11.96, 45.59], [-12.54, -6.89, 43.85], [-1.77, -0.46, 40.79], [-8.87, 4.6, 39.05], [-12.49, -6.9, 36.99], [-1.81, -0.46, 35.26], [-5.46, -11.95, 33.58], [-12.58, -6.88, 31.53], [-1.91, -0.43, 29.8], [-6.32, -1.39, 54.88], [-8.67, -1.85, 53.14], [-7.11, -3.68, 51.08], [-6.43, -1.38, 49.38], [-8.76, -1.84, 47.65], [-8.04, 0.46, 45.59], [-6.47, -1.38, 43.85], [-8.71, -1.84, 40.79], [-7.13, -3.68, 39.05], [-6.42, -1.38, 36.99], [-8.74, -1.84, 35.26], [-8.07, 0.45, 33.59], [-6.5, -1.37, 31.5], [-8.84, -1.83, 29.76], [-3.29, 1.37, 54.88], [-5.63, 0.91, 53.14], [-4.08, -0.92, 51.08], [-3.4, 1.38, 49.38], [-5.72, 0.92, 47.65], [-5.01, 3.22, 45.59], [-3.44, 1.38, 43.85], [-5.67, 0.92, 40.79], [-4.1, -0.92, 39.05], [-3.39, 1.38, 36.99], [-5.71, 0.92, 35.26], [-5.04, 3.23, 33.58], [-3.48, 1.39, 31.51], [-5.8, 0.94, 29.76]], "relaxed_positions_A": [[-8.67, -4.0, 6.56], [-6.5, -3.52, 8.27], [-8.67, -2.43, 9.91], [-6.5, -5.95, 9.83], [-8.67, -6.93, 11.5], [-6.5, -1.2, 12.99], [-8.67, -4.65, 13.32], [-6.5, -3.45, 14.81], [-8.67, -2.25, 16.29], [-6.5, -5.7, 16.62], [-8.67, -6.9, 18.1], [-6.5, -1.2, 19.59], [-8.67, -4.65, 19.92], [-6.51, -3.48, 21.4], [-8.67, -2.46, 23.03], [-6.46, -5.82, 23.06], [-8.65, -6.91, 24.65], [-6.5, -0.9, 26.29], [-8.67, 2.9, 6.56], [-6.5, 3.38, 8.27], [-8.67, 4.47, 9.91], [-6.5, 0.95, 9.83], [-8.67, -0.03, 11.5], [-10.83, -8.1, 12.99], [-8.67, 2.25, 13.32], [-6.5, 3.45, 14.81], [-8.67, 4.65, 16.29], [-6.5, 1.2, 16.62], [-8.67, 0.0, 18.1], [-10.83, -8.1, 19.59], [-8.67, 2.25, 19.92], [-6.49, 3.42, 21.41], [-8.65, 4.47, 23.0], [-6.5, 1.1, 23.12], [-8.66, -0.11, 24.69], [-10.83, -7.22, 26.37], [-4.33, -4.0, 6.56], [-2.17, -3.52, 8.27], [-4.33, -2.43, 9.91], [-2.17, -5.95, 9.83], [-4.33, -6.93, 11.5], [-2.17, -1.2, 12.99], [-4.33, -4.65, 13.32], [-2.17, -3.45, 14.81], [-4.33, -2.25, 16.29], [-2.17, -5.7, 16.62], [-4.33, -6.9, 18.1], [-2.17, -1.2, 19.59], [-4.33, -4.65, 19.92], [-2.16, -3.48, 21.41], [-4.34, -2.43, 22.98], [-2.16, -5.81, 23.1], [-4.32, -6.99, 24.7], [-2.13, -1.04, 26.12], [-4.33, 2.9, 6.56], [-6.5, -10.41, 8.27], [-8.67, -9.32, 9.91], [-2.17, 0.95, 9.83], [-4.33, -0.03, 11.5], [-6.5, -8.1, 12.99], [-4.33, 2.25, 13.32], [-6.5, -10.34, 14.81], [-8.67, -9.14, 16.29], [-2.17, 1.2, 16.62], [-4.33, 0.0, 18.1], [-6.5, -8.1, 19.59], [-4.33, 2.25, 19.92], [-6.5, -10.35, 21.42], [-8.67, -9.3, 23.03], [-2.2, 1.14, 23.12], [-4.34, -0.14, 24.68], [-6.51, -7.63, 26.31], [-4.33, -10.89, 6.56], [-10.83, -3.52, 8.27], [-4.33, -9.32, 9.91], [-10.83, -5.95, 9.83], [-8.67, 6.87, 11.5], [-10.83, -1.2, 12.99], [-4.33, -11.54, 13.32], [-10.83, -3.45, 14.81], [-4.33, -9.14, 16.29], [-10.83, -5.7, 16.62], [0.0, 0.0, 18.1], [-10.83, -1.2, 19.59], [-4.33, -11.54, 19.92], [-10.83, -3.47, 21.41], [-4.32, -9.34, 23.04], [-10.82, -5.88, 22.95], [-8.66, 6.85, 24.62], [-10.82, -0.76, 26.33], [-9.36, -4.14, 54.89], [-11.7, -4.61, 53.14], [-10.14, -6.44, 51.08], [-9.46, -4.14, 49.38], [-11.79, -4.59, 47.66], [-11.07, -2.3, 45.6], [-9.51, -4.13, 43.85], [-11.74, -4.6, 40.8], [-10.17, -6.44, 39.05], [-9.46, -4.14, 36.99], [-11.77, -4.6, 35.26], [-11.1, -2.29, 33.55], [-9.54, -4.13, 31.49], [-11.89, -4.59, 29.75], [-4.59, -9.66, 54.89], [-6.93, -10.12, 53.14], [-5.38, -11.96, 51.08], [-4.7, -9.65, 49.38], [-7.02, -10.11, 47.66], [-6.31, -7.82, 45.6], [-4.74, -9.65, 43.85], [-6.97, -10.11, 40.8], [-5.4, -11.95, 39.05], [-4.69, -9.65, 36.99], [-7.01, -10.11, 35.26], [-6.32, -7.81, 33.56], [-4.78, -9.65, 31.49], [-7.13, -10.11, 29.76], [-10.22, -0.0, 54.89], [-3.9, -7.36, 53.14], [-11.01, -2.3, 51.08], [-10.33, 0.0, 49.38], [-3.99, -7.35, 47.66], [-3.27, -5.06, 45.6], [-10.37, 0.01, 43.85], [-3.94, -7.36, 40.8], [-11.03, -2.3, 39.05], [-10.32, 0.0, 36.99], [-3.98, -7.35, 35.26], [-3.29, -5.05, 33.55], [-10.41, 0.01, 31.49], [-4.1, -7.34, 29.76], [-7.19, 2.75, 54.89], [-9.53, 2.29, 53.14], [-7.98, 0.46, 51.08], [-7.3, 2.76, 49.38], [-9.62, 2.3, 47.66], [-8.91, 4.6, 45.6], [-7.34, 2.76, 43.85], [-9.57, 2.3, 40.8], [-8.0, 0.46, 39.05], [-7.29, 2.76, 36.99], [-9.61, 2.3, 35.26], [-8.93, 4.61, 33.56], [-7.38, 2.76, 31.51], [-9.72, 2.31, 29.74], [-8.49, -8.28, 54.89], [-6.5, 5.05, 53.14], [-4.94, 3.22, 51.08], [-8.6, -8.27, 49.38], [-6.59, 5.06, 47.66], [-10.21, -6.44, 45.6], [-8.64, -8.27, 43.85], [-6.54, 5.06, 40.8], [-4.97, 3.22, 39.05], [-8.59, -8.27, 36.99], [-6.57, 5.06, 35.26], [-10.22, -6.43, 33.56], [-8.68, -8.27, 31.5], [-6.7, 5.04, 29.8], [-5.46, -5.52, 54.89], [-7.8, -5.98, 53.14], [-6.24, -7.82, 51.08], [-5.56, -5.51, 49.38], [-7.89, -5.97, 47.66], [-7.17, -3.68, 45.6], [-5.61, -5.51, 43.85], [-7.84, -5.98, 40.8], [-6.27, -7.82, 39.05], [-5.56, -5.51, 36.99], [-7.87, -5.97, 35.26], [-7.2, -3.67, 33.55], [-5.65, -5.5, 31.49], [-8.0, -5.96, 29.75], [-2.42, -2.76, 54.89], [-4.77, -3.23, 53.14], [-3.21, -5.06, 51.08], [-2.53, -2.76, 49.38], [-4.86, -3.21, 47.66], [-4.14, -0.92, 45.6], [-2.57, -2.75, 43.85], [-4.81, -3.22, 40.8], [-3.23, -5.06, 39.05], [-2.52, -2.76, 36.99], [-4.84, -3.22, 35.26], [-4.16, -0.92, 33.56], [-2.61, -2.75, 31.5], [-4.95, -3.2, 29.75], [-12.39, -6.9, 54.89], [-1.73, -0.47, 53.14], [-8.84, 4.6, 51.08], [-12.5, -6.89, 49.38], [-1.82, -0.46, 47.66], [-5.44, -11.95, 45.6], [-12.54, -6.89, 43.85], [-1.77, -0.46, 40.8], [-8.87, 4.6, 39.05], [-12.49, -6.89, 36.99], [-1.81, -0.46, 35.26], [-5.46, -11.94, 33.56], [-12.58, -6.88, 31.53], [-1.91, -0.43, 29.8], [-6.32, -1.38, 54.89], [-8.67, -1.85, 53.14], [-7.11, -3.68, 51.08], [-6.43, -1.38, 49.38], [-8.76, -1.84, 47.66], [-8.04, 0.46, 45.6], [-6.47, -1.37, 43.85], [-8.7, -1.84, 40.8], [-7.13, -3.68, 39.05], [-6.42, -1.38, 36.99], [-8.74, -1.84, 35.26], [-8.06, 0.45, 33.57], [-6.51, -1.37, 31.49], [-8.85, -1.83, 29.75], [-3.29, 1.37, 54.89], [-5.63, 0.91, 53.14], [-4.08, -0.92, 51.08], [-3.4, 1.38, 49.38], [-5.72, 0.92, 47.66], [-5.01, 3.22, 45.6], [-3.44, 1.38, 43.85], [-5.67, 0.92, 40.8], [-4.1, -0.92, 39.05], [-3.39, 1.38, 36.99], [-5.71, 0.92, 35.26], [-5.03, 3.23, 33.56], [-3.48, 1.4, 31.52], [-5.81, 0.94, 29.77]], "largest_force_eV_per_A": 0.078}, "notes_on_the_results": {"warnings": ["Spin–orbit coupling may close or invert GeSb₂Te₄'s gap, so its edges may be out by a few tenths of an eV.", "The comparison with measurements had no search of the whole zone, and took every spin–orbit shift from r²SCAN, so it doesn't test how the edges of GeSb₂Te₄ are found here."]}, "run_times": ["structure search with the learned potential PET-MAD and D3 (230 atoms): 298 s on 16 vCPUs (AMD EPYC).", "r²SCAN+rVV10 potentials and edges of a bulk crystal in our DFT code, 2 runs (6 to 7 atoms): 4 to 18 s each on 16 vCPUs (AMD EPYC, Intel Xeon).", "HSE06 band edges of a bulk crystal in our DFT code, 2 runs (6 to 7 atoms): 7 to 31 s each on 16 vCPUs (AMD EPYC).", "r²SCAN+rVV10 relaxation of a slab in our DFT code, 3 runs (90 to 230 atoms): 42 to 1,142 s each on 16 vCPUs (AMD EPYC, Intel Xeon).", "r²SCAN+rVV10 single point of a slab in our DFT code, 3 runs (90 to 230 atoms): 59 to 568 s each on 16 vCPUs (AMD EPYC, Intel Xeon).", "HSE06 band edges of CaBr₂, at listed points and over the zone, in our DFT code (6 atoms): 12 s on 16 vCPUs (AMD EPYC).", "HSE06 band edges of GeSb₂Te₄, at listed points and over the zone, in our DFT code (7 atoms): 35 s on 16 vCPUs (Intel Xeon).", "HSE06 band edges of GeSb₂Te₄ over the zone, without and with spin–orbit coupling, each started from r²SCAN, in our DFT code (7 atoms): 131 s on 16 vCPUs (Intel Xeon)."]}